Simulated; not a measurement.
{"formula": "NaGdP2S6", "space_group": "P-1", "property": "magnetic ordering temperature, exchange couplings and magnons", "method": {"name": "r²SCAN fit to collinear orders' energies, with a classical Monte Carlo", "program": "The DFT code and UppASD 6.0.2", "known_error": "Our tests had too few crystals with such spins to give its error."}, "notes": ["These values belong to the calculated collinear order, which may well not be the real one, and another order would have others.", "The couplings are from the energies of collinear orders, with the relaxed crystal held. 16 runs were made, in cells of up to 40 atoms. The k-meshes have 12 to 24 points.", "The model leaves out anisotropy, which can hold a collinear order against a small gain.", "The Curie–Weiss temperature is much rougher than an ordering temperature, and can have the wrong sign where couplings compete.", "A coupling's neighbours are the number of such pairs that an atom of its first site has, on average.", "With the same couplings, quantum spins S would have mean-field and Curie–Weiss temperatures (S + 1)/S times as large as these classical ones.", "The model leaves out the spins' dipolar energy, which matters where they order at a few kelvin.", "The remaining notes are on the crystal's structure and ground state.", "The gap in r²SCAN is typically 20 to 30% too narrow, by our tests.", "r²SCAN can choose the wrong magnetic order, or give one to a crystal that really has none."], "caution": "Some of these results are doubtful; see the notes after them.", "structure": {"cell": {"a": 6.966, "b": 7.205, "c": 9.188, "alpha": 87.2, "beta": 87.83, "gamma": 87.68}, "sites": [["Na", "2i", 0.0291, 0.1011, 0.2228], ["Gd", "2i", 0.4798, 0.6187, 0.2491], ["P", "2i", 0.1464, 0.5394, 0.5296], ["P", "2i", 0.4347, 0.8928, 0.9358], ["S", "2i", 0.1425, 0.5353, 0.7498], ["S", "2i", 0.1941, 0.7881, 0.4298], ["S", "2i", 0.2071, 0.8023, 0.0596], ["S", "2i", 0.3316, 0.3372, 0.4542], ["S", "2i", 0.3572, 0.3154, 0.0617], ["S", "2i", 0.3732, 0.0164, 0.7415]], "relaxed_in": "r²SCAN", "starting_structure": "a guess, made by putting other elements into another crystal's structure, and relaxing or resizing it with learned potentials"}, "values": {"curie_temperature_K": null, "mean_field_temperature_K": null, "curie_weiss_temperature_K": 1.3, "model_keeps_the_order": false, "magnon_bandwidth_meV": null, "mean_spins_with_what_they_induce_μB": {"Gd": 7.0}, "chief_couplings": [{"pair": "Gd–Gd", "distance_Å": 4.85, "neighbours": 1, "J_meV": 0.23}, {"pair": "Gd–Gd", "distance_Å": 4.96, "neighbours": 1, "J_meV": 0.18}, {"pair": "Gd–Gd", "distance_Å": 8.17, "neighbours": 1, "J_meV": -0.07}]}, "ground_state": {"method": "r²SCAN", "program": "dft", "energy_above_hull_meV_per_atom": 0, "magnetic_order": "ferromagnetic", "kind_of_order_is_decided_in_this_method": false}, "notes_on_the_results": {"notes": ["They are fitted to E = −Σ J e·e over pairs of unit vectors, so a positive J favours parallel spins. There are 7 couplings, out to 8.2 Å, which take in those of longer bonds. Of the couplings, 4 are too small to tell from none, and taken as none. The fit misses the energies by 0.02 meV per spin, where those energies span 0.49 meV per spin. One of the orders lies 0.06 meV per spin below the calculated order.", "All of one atom's couplings add up to: Gd +0.34 meV.", "Cooled in UppASD, the model ends in a spiral or canted state, 0.07 meV per spin below this order. That gain is 29.3% of the cooled state's energy. In that state the Gd–Gd pairs at 8.17 Å that are parallel in this order have a mean cosine of −1.00.", "In a classical Monte Carlo (UppASD) the cooled state orders at 0.55 K, against 1.9 K in mean field. Since that state isn't the collinear order that was calculated, neither of its temperatures is given as a value. In one direction its order has next to no stiffness, since its layers or chains are hardly coupled or since couplings cancel, and a lone layer or chain of such spins never quite orders. So the Monte Carlo's figure is only an estimate: the temperature at which the order spreads across the finite sample that was simulated, or across one of its layers. Whether and where the real crystal orders would depend on its anisotropy and on quantum fluctuations, which are left out.", "The remaining notes are on the crystal's structure and ground state.", "The magnetic order is undecided, since the lowest states are too close to rank with confidence."]}, "run_times": {"this_property": ["r²SCAN single point, 16 runs (spin-polarised): from 10 s to 34 s (both of those: 40 atoms, 12 k-points) on 16 vCPUs, summing to 5.6 min.", "UppASD, classical Heisenberg Monte Carlo temperature scan with the model's ground state (2 spins and 3 couplings per cell, supercells of some thousands of spins): 66 s on 16 vCPUs (AMD EPYC).", "Together these used 1.8 vCPU-hours."]}}